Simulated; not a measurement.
{"series": "The ideal strength of bcc Mo in tension along [1 0 0], by pressure", "what_changes": "the hydrostatic pressure", "about": "These values are gathered from the members' own records, and the series may have further members that aren't given here. A pair of members is compared in the methods that have both. The methods disagree on it if two put it in opposite orders, each by more than any stated margin, and it's otherwise too close to tell if one is within that margin. Signs are counted likewise. A percentage is null where the mean size is within the margin. Agreement between methods doesn't show that they're right.", "quantities": [{"quantity": "the peak stress, in GPa", "methods_and_checks": [{"for": ["-2 GPa", "4 GPa", "8 GPa"], "about": "The ideal strength is the first peak of the true stress against the engineering strain, along a path that keeps the cell's periodicity and the symmetry that the load leaves. It is an upper bound for a crystal with no defects, and real ones usually fail far below it. Each functional followed its own path in VASP 6.6.1 (a patched build). Values of this sort haven't been checked against measurements."}, {"for": ["0 GPa"], "about": "The ideal strength is the first peak of the true stress against the engineering strain, along a path that keeps the cell's periodicity and the symmetry that the load leaves. It is an upper bound for a crystal with no defects, and real ones usually fail far below it. Each functional followed its own path in VASP 6.6.1 (a patched build). On the cases calculated so far, the main method missed its check against published measurements, most of them taken from abstracts or at second hand: the limit in tension should be at least the strength of the best whiskers, nanowires and sheets, and was 2.4 times that at the median of 31 axes. But it was over 10% below in 5, mostly fcc metals along [1 1 0], whose measurements are themselves doubtful. Over all, the order was right in 84% of the pairs whose measurements differ by over 30%."}], "members": [{"member": "-2 GPa", "r2SCAN": 31.0, "PBEsol": 29.5, "RPBE": 26.8}, {"member": "0 GPa", "r2SCAN": 31.5, "PBEsol": 30.0, "RPBE": 27.4}, {"member": "4 GPa", "r2SCAN": 32.6, "PBEsol": 31.1, "RPBE": 28.5}, {"member": "8 GPa", "r2SCAN": 33.7, "PBEsol": 32.1, "RPBE": 29.5}], "agreement": {"margin": 0.2, "all methods": {"on_each_member's_sign": {"agree": 4, "disagree": 0}, "on_each_pair's_order": {"agree": 6, "disagree": 0}}, "PBEsol against r2SCAN": {"on_each_member's_sign": {"agree": 4, "disagree": 0}, "on_each_pair's_order": {"agree": 6, "disagree": 0}, "mean_difference": -1.53, "mean_absolute_difference_as_percent_of_the_mean_size": 4.7, "mean_absolute_difference_in_changes_between_members_as_percent_of_their_mean_size": 3.3}, "RPBE against r2SCAN": {"on_each_member's_sign": {"agree": 4, "disagree": 0}, "on_each_pair's_order": {"agree": 6, "disagree": 0}, "mean_difference": -4.15, "mean_absolute_difference_as_percent_of_the_mean_size": 12.9, "mean_absolute_difference_in_changes_between_members_as_percent_of_their_mean_size": 4.3}}}, {"quantity": "the strain at the peak, in per cent", "methods_and_checks": [{"for": ["-2 GPa", "4 GPa", "8 GPa"], "about": "The ideal strength is the first peak of the true stress against the engineering strain, along a path that keeps the cell's periodicity and the symmetry that the load leaves. It is an upper bound for a crystal with no defects, and real ones usually fail far below it. Each functional followed its own path in VASP 6.6.1 (a patched build). Values of this sort haven't been checked against measurements."}, {"for": ["0 GPa"], "about": "The ideal strength is the first peak of the true stress against the engineering strain, along a path that keeps the cell's periodicity and the symmetry that the load leaves. It is an upper bound for a crystal with no defects, and real ones usually fail far below it. Each functional followed its own path in VASP 6.6.1 (a patched build). On the cases calculated so far, the main method missed its check against published measurements, most of them taken from abstracts or at second hand: the limit in tension should be at least the strength of the best whiskers, nanowires and sheets, and was 2.4 times that at the median of 31 axes. But it was over 10% below in 5, mostly fcc metals along [1 1 0], whose measurements are themselves doubtful. Over all, the order was right in 84% of the pairs whose measurements differ by over 30%."}], "members": [{"member": "-2 GPa", "r2SCAN": 12.5, "PBEsol": 12.5, "RPBE": 12.5}, {"member": "0 GPa", "r2SCAN": 12.5, "PBEsol": 12.5, "RPBE": 12.5}, {"member": "4 GPa", "r2SCAN": 12.5, "PBEsol": 12.5, "RPBE": 12.5}, {"member": "8 GPa", "r2SCAN": 12.5, "PBEsol": 12.5, "RPBE": 12.5}], "agreement": {"margin": 2.0, "all methods": {"on_each_member's_sign": {"agree": 4, "disagree": 0}, "on_each_pair's_order": {"agree": 0, "disagree": 0, "too_close_to_tell": 6}}, "PBEsol against r2SCAN": {"on_each_member's_sign": {"agree": 4, "disagree": 0}, "on_each_pair's_order": {"agree": 0, "disagree": 0, "too_close_to_tell": 6}, "mean_difference": 0.0, "mean_absolute_difference_as_percent_of_the_mean_size": 0.0, "mean_absolute_difference_in_changes_between_members_as_percent_of_their_mean_size": null}, "RPBE against r2SCAN": {"on_each_member's_sign": {"agree": 4, "disagree": 0}, "on_each_pair's_order": {"agree": 0, "disagree": 0, "too_close_to_tell": 6}, "mean_difference": 0.0, "mean_absolute_difference_as_percent_of_the_mean_size": 0.0, "mean_absolute_difference_in_changes_between_members_as_percent_of_their_mean_size": null}}}]}